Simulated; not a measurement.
{"series": "The 180° wall on (100), with the tetragonal pattern reversed and the polar layers in register, moving so that the threefold oxygens pass through the cations' plane, into the next tetrahedron along c, in HfO₂, on its own relaxed lattice, with a defect at (0.25, 0.25, 0.25) of the non-polar parent's cell, in a supercell of 192 sites", "what_changes": "the defect", "about": "These values are gathered from the members' own records, and the series may have further members that aren't given here. A pair of members is compared in the methods that have both. The methods disagree on it if two put it in opposite orders, each by more than any stated margin, and it's otherwise too close to tell if one is within that margin. Signs are counted likewise. A percentage is null where the mean size is within the margin. Agreement between methods doesn't show that they're right.", "quantities": [{"quantity": "the defect's binding energy to the wall, in eV", "methods_and_checks": ["Plane-wave PAW DFT at 0 K in the DFT code. The structures are r²SCAN+rVV10's, and the other methods are single points on those, scaled to their own lattices. No measured binding energy was found. In cells of 1.5 to 2.25 times the area, those of 54 cases in wurtzites changed on average by 7% of their mean size (one more took another form), three in PbTiO₃ by 27% and nine in HfO₂ by 23%."], "members": [{"member": "N in place of O, with a charge of −1", "r²SCAN+rVV10": -0.007, "r²SCAN": -0.008, "PBEsol": -0.006, "LDA": -0.006, "HSE06": -0.008}, {"member": "a vacancy of O, neutral", "r²SCAN+rVV10": 0.093, "r²SCAN": 0.096, "PBEsol": 0.104, "LDA": 0.107, "HSE06": 0.099}, {"member": "a vacancy of O, with a charge of +2", "note": "At 1 of its places the flat wall was no minimum, and all or part of it moved with no barrier.", "r²SCAN+rVV10": 0.335, "r²SCAN": 0.418, "PBEsol": 0.34, "LDA": 0.299, "HSE06": 0.504}], "agreement": {"margin": 0.02, "all methods": {"on_each_member's_sign": {"agree": 2, "disagree": 0, "too_close_to_tell": 1}, "on_each_pair's_order": {"agree": 3, "disagree": 0}}, "r²SCAN against r²SCAN+rVV10": {"on_each_member's_sign": {"agree": 2, "disagree": 0, "too_close_to_tell": 1}, "on_each_pair's_order": {"agree": 3, "disagree": 0}, "mean_difference": 0.0283, "mean_absolute_difference_as_percent_of_the_mean_size": 20.0, "mean_absolute_difference_in_changes_between_members_as_percent_of_their_mean_size": 24.6}, "PBEsol against r²SCAN+rVV10": {"on_each_member's_sign": {"agree": 2, "disagree": 0, "too_close_to_tell": 1}, "on_each_pair's_order": {"agree": 3, "disagree": 0}, "mean_difference": 0.00567, "mean_absolute_difference_as_percent_of_the_mean_size": 3.9, "mean_absolute_difference_in_changes_between_members_as_percent_of_their_mean_size": 2.9}, "LDA against r²SCAN+rVV10": {"on_each_member's_sign": {"agree": 2, "disagree": 0, "too_close_to_tell": 1}, "on_each_pair's_order": {"agree": 3, "disagree": 0}, "mean_difference": -0.007, "mean_absolute_difference_as_percent_of_the_mean_size": 11.7, "mean_absolute_difference_in_changes_between_members_as_percent_of_their_mean_size": 14.6}, "HSE06 against r²SCAN+rVV10": {"on_each_member's_sign": {"agree": 2, "disagree": 0, "too_close_to_tell": 1}, "on_each_pair's_order": {"agree": 3, "disagree": 0}, "mean_difference": 0.058, "mean_absolute_difference_as_percent_of_the_mean_size": 40.5, "mean_absolute_difference_in_changes_between_members_as_percent_of_their_mean_size": 49.7}}}, {"quantity": "the barrier of the step through the defect, as the mean of its two directions, less the clean wall's, in eV", "methods_and_checks": ["Plane-wave PAW DFT at 0 K in the DFT code. The structures are r²SCAN+rVV10's, and the other methods are single points on those, scaled to their own lattices. These barriers are for a periodic cell, and none has been checked against a measurement. In AlN eight defects' effects on one changed by 100% of their mean size, on average, in a cell of twice the area."], "members": [{"member": "N in place of O, with a charge of −1", "r²SCAN+rVV10": 0.024, "r²SCAN": 0.025, "PBEsol": 0.021, "LDA": 0.018, "HSE06": 0.024}, {"member": "a vacancy of O, neutral", "r²SCAN+rVV10": 0.061, "r²SCAN": 0.056, "PBEsol": 0.047, "LDA": 0.046, "HSE06": 0.052}], "agreement": {"margin": 0.02, "all methods": {"on_each_member's_sign": {"agree": 1, "disagree": 0, "too_close_to_tell": 1}, "on_each_pair's_order": {"agree": 1, "disagree": 0}}, "r²SCAN against r²SCAN+rVV10": {"on_each_member's_sign": {"agree": 2, "disagree": 0}, "on_each_pair's_order": {"agree": 1, "disagree": 0}, "mean_difference": -0.002, "mean_absolute_difference_as_percent_of_the_mean_size": 7.1, "mean_absolute_difference_in_changes_between_members_as_percent_of_their_mean_size": 16.2}, "PBEsol against r²SCAN+rVV10": {"on_each_member's_sign": {"agree": 2, "disagree": 0}, "on_each_pair's_order": {"agree": 1, "disagree": 0}, "mean_difference": -0.0085, "mean_absolute_difference_as_percent_of_the_mean_size": 20.0, "mean_absolute_difference_in_changes_between_members_as_percent_of_their_mean_size": 29.7}, "LDA against r²SCAN+rVV10": {"on_each_member's_sign": {"agree": 1, "disagree": 0, "too_close_to_tell": 1}, "on_each_pair's_order": {"agree": 1, "disagree": 0}, "mean_difference": -0.0105, "mean_absolute_difference_as_percent_of_the_mean_size": 24.7, "mean_absolute_difference_in_changes_between_members_as_percent_of_their_mean_size": 24.3}, "HSE06 against r²SCAN+rVV10": {"on_each_member's_sign": {"agree": 2, "disagree": 0}, "on_each_pair's_order": {"agree": 1, "disagree": 0}, "mean_difference": -0.0045, "mean_absolute_difference_as_percent_of_the_mean_size": 10.6, "mean_absolute_difference_in_changes_between_members_as_percent_of_their_mean_size": 24.3}}}, {"quantity": "the highest climb to pass the defect, in the harder direction, less the clean wall's barrier, in eV", "methods_and_checks": ["Plane-wave PAW DFT at 0 K in the DFT code. The structures are r²SCAN+rVV10's, and the other methods are single points on those, scaled to their own lattices. These barriers are for a periodic cell, and none has been checked against a measurement. In AlN eight defects' effects on one changed by 100% of their mean size, on average, in a cell of twice the area."], "members": [{"member": "N in place of O, with a charge of −1", "r²SCAN+rVV10": 0.158, "r²SCAN": 0.164, "PBEsol": 0.148, "LDA": 0.147, "HSE06": 0.161}, {"member": "a vacancy of O, neutral", "r²SCAN+rVV10": 0.146, "r²SCAN": 0.136, "PBEsol": 0.129, "LDA": 0.133, "HSE06": 0.131}, {"member": "a vacancy of O, with a charge of +2", "note": "At 1 of its places the flat wall was no minimum, and all or part of it moved with no barrier.", "r²SCAN+rVV10": 0.338, "r²SCAN": 0.424, "PBEsol": 0.345, "LDA": 0.301, "HSE06": 0.513}], "agreement": {"margin": 0.02, "all methods": {"on_each_member's_sign": {"agree": 3, "disagree": 0}, "on_each_pair's_order": {"agree": 2, "disagree": 0, "too_close_to_tell": 1}}, "r²SCAN against r²SCAN+rVV10": {"on_each_member's_sign": {"agree": 3, "disagree": 0}, "on_each_pair's_order": {"agree": 2, "disagree": 0, "too_close_to_tell": 1}, "mean_difference": 0.0273, "mean_absolute_difference_as_percent_of_the_mean_size": 15.9, "mean_absolute_difference_in_changes_between_members_as_percent_of_their_mean_size": 50.0}, "PBEsol against r²SCAN+rVV10": {"on_each_member's_sign": {"agree": 3, "disagree": 0}, "on_each_pair's_order": {"agree": 2, "disagree": 0, "too_close_to_tell": 1}, "mean_difference": -0.00667, "mean_absolute_difference_as_percent_of_the_mean_size": 5.3, "mean_absolute_difference_in_changes_between_members_as_percent_of_their_mean_size": 12.5}, "LDA against r²SCAN+rVV10": {"on_each_member's_sign": {"agree": 3, "disagree": 0}, "on_each_pair's_order": {"agree": 2, "disagree": 0, "too_close_to_tell": 1}, "mean_difference": -0.0203, "mean_absolute_difference_as_percent_of_the_mean_size": 9.5, "mean_absolute_difference_in_changes_between_members_as_percent_of_their_mean_size": 13.5}, "HSE06 against r²SCAN+rVV10": {"on_each_member's_sign": {"agree": 3, "disagree": 0}, "on_each_pair's_order": {"agree": 2, "disagree": 0, "too_close_to_tell": 1}, "mean_difference": 0.0543, "mean_absolute_difference_as_percent_of_the_mean_size": 30.1, "mean_absolute_difference_in_changes_between_members_as_percent_of_their_mean_size": 99.0}}}]}